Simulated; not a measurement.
{"series": "Selective deposition: HfCl₄ [hafnium tetrachloride] on a layer of each inhibitor on W(110), with half a layer of O in threefold hollows (2×1)", "what_changes": "the inhibitor", "about": "These values are gathered from the members' own records, and the series may have further members that aren't given here. A pair of members is compared in the methods that have both. The methods disagree on it if two put it in opposite orders, each by more than any stated margin, and it's otherwise too close to tell if one is within that margin. Signs are counted likewise. A percentage is null where the mean size is within the margin. Agreement between methods doesn't show that they're right.", "quantities": [{"quantity": "the whole precursor's adsorption energy on the full layer, in eV", "methods_and_checks": ["Plane-wave PAW DFT on slabs in the DFT code. Learned potentials proposed the structures, r²SCAN+rVV10 converged them, and any other method is a single point on those. Energies have no zero-point terms. Each member has the fastest of its searched reactions, by transition-state theory at 250 °C and 10 Pa, so the sort can change along the series. A product can fall back until its by-product leaves, or until a further step uses it up, which is assumed to take a second. An H atom that splits off an arriving molecule on a metal is assumed not to return. The layer is one packing in a small periodic cell, on an ideal slab, and a missing molecule repeats in every cell. A real layer has a range of gaps, and boundaries and dirt, and can spread aside to make room. A co-reactant can also change it, as by hydrolysing a silane's remaining ligands. So these numbers don't say whether a real film grows. No barrier in a layer has been checked against a measurement. Forty cases on layers were searched again, from another seed and with twice the effort. In r²SCAN+rVV10, 76 bound states moved by 0.06 eV on average (5% of the binding), and three were lower by 0.2 to 0.9 eV. 126 reactions' tops moved by 0.15 eV (13% of their mean distance from the gas's level): 12 were lower by 0.2 to 1.3 eV, and 14 higher by 0.2 to 1.0. So the fastest rate at 250 °C moved over a hundredfold on 17 of 75 faces. Both searches share their potentials and their rules for sites, and can miss the same path. These are calculated steps on ideal slabs, and no forecast of whether or where a film grows, even where the methods agree. A rule that we built on such steps called 22 of 50 published cases of selective deposition rightly (44%), where always saying “no selectivity” gets 25."], "members": [{"member": "SiMe₃(NMe₂) [(dimethylamino)trimethylsilane]", "r²SCAN+rVV10": -1.77, "rev-vdW-DF2": -1.4, "optB88-vdW": -1.58}, {"member": "aniline", "r²SCAN+rVV10": -0.45, "rev-vdW-DF2": -0.33, "optB88-vdW": -0.49}]}, {"quantity": "the energy of the fastest reaction's top on the full layer, from the reactants, in eV", "methods_and_checks": ["Plane-wave PAW DFT on slabs in the DFT code. Learned potentials proposed the structures, r²SCAN+rVV10 converged them, and any other method is a single point on those. Energies have no zero-point terms. Each member has the fastest of its searched reactions, by transition-state theory at 250 °C and 10 Pa, so the sort can change along the series. A product can fall back until its by-product leaves, or until a further step uses it up, which is assumed to take a second. An H atom that splits off an arriving molecule on a metal is assumed not to return. The layer is one packing in a small periodic cell, on an ideal slab, and a missing molecule repeats in every cell. A real layer has a range of gaps, and boundaries and dirt, and can spread aside to make room. A co-reactant can also change it, as by hydrolysing a silane's remaining ligands. So these numbers don't say whether a real film grows. No barrier in a layer has been checked against a measurement. Forty cases on layers were searched again, from another seed and with twice the effort. In r²SCAN+rVV10, 76 bound states moved by 0.06 eV on average (5% of the binding), and three were lower by 0.2 to 0.9 eV. 126 reactions' tops moved by 0.15 eV (13% of their mean distance from the gas's level): 12 were lower by 0.2 to 1.3 eV, and 14 higher by 0.2 to 1.0. So the fastest rate at 250 °C moved over a hundredfold on 17 of 75 faces. Both searches share their potentials and their rules for sites, and can miss the same path. These are calculated steps on ideal slabs, and no forecast of whether or where a film grows, even where the methods agree. A rule that we built on such steps called 22 of 50 published cases of selective deposition rightly (44%), where always saying “no selectivity” gets 25."], "members": [{"member": "SiMe₃(NMe₂) [(dimethylamino)trimethylsilane]", "note": "[C₂H₆N]* + HfCl₄ → Cl* + [C₂H₆N]HfCl₃*, where the inhibitor's group is in square brackets. Somewhere on its path other bonds changed too, or an inhibitor was pushed up.", "r²SCAN+rVV10": -0.57, "rev-vdW-DF2": -0.27, "optB88-vdW": -0.5}, {"member": "aniline", "note": "[C₆H₆N]* + HfCl₄ → Cl* + [C₆H₆N]HfCl₃, where the inhibitor's group is in square brackets. Its top is a constrained structure, and no saddle.", "r²SCAN+rVV10": 0.97, "rev-vdW-DF2": 1.23, "optB88-vdW": 1.04}]}, {"quantity": "the whole precursor's adsorption energy on the layer with one molecule missing, in eV", "methods_and_checks": ["Plane-wave PAW DFT on slabs in the DFT code. Learned potentials proposed the structures, r²SCAN+rVV10 converged them, and any other method is a single point on those. Energies have no zero-point terms. Each member has the fastest of its searched reactions, by transition-state theory at 250 °C and 10 Pa, so the sort can change along the series. A product can fall back until its by-product leaves, or until a further step uses it up, which is assumed to take a second. An H atom that splits off an arriving molecule on a metal is assumed not to return. The layer is one packing in a small periodic cell, on an ideal slab, and a missing molecule repeats in every cell. A real layer has a range of gaps, and boundaries and dirt, and can spread aside to make room. A co-reactant can also change it, as by hydrolysing a silane's remaining ligands. So these numbers don't say whether a real film grows. No barrier in a layer has been checked against a measurement. Forty cases on layers were searched again, from another seed and with twice the effort. In r²SCAN+rVV10, 76 bound states moved by 0.06 eV on average (5% of the binding), and three were lower by 0.2 to 0.9 eV. 126 reactions' tops moved by 0.15 eV (13% of their mean distance from the gas's level): 12 were lower by 0.2 to 1.3 eV, and 14 higher by 0.2 to 1.0. So the fastest rate at 250 °C moved over a hundredfold on 17 of 75 faces. Both searches share their potentials and their rules for sites, and can miss the same path. These are calculated steps on ideal slabs, and no forecast of whether or where a film grows, even where the methods agree. A rule that we built on such steps called 22 of 50 published cases of selective deposition rightly (44%), where always saying “no selectivity” gets 25."], "members": [{"member": "SiMe₃(NMe₂) [(dimethylamino)trimethylsilane]", "r²SCAN+rVV10": -2.26, "rev-vdW-DF2": -1.84, "optB88-vdW": -1.93}, {"member": "aniline", "r²SCAN+rVV10": -0.9, "rev-vdW-DF2": -0.62, "optB88-vdW": -0.88}]}, {"quantity": "the energy of the fastest reaction's top on the layer with one molecule missing, from the reactants, in eV", "methods_and_checks": ["Plane-wave PAW DFT on slabs in the DFT code. Learned potentials proposed the structures, r²SCAN+rVV10 converged them, and any other method is a single point on those. Energies have no zero-point terms. Each member has the fastest of its searched reactions, by transition-state theory at 250 °C and 10 Pa, so the sort can change along the series. A product can fall back until its by-product leaves, or until a further step uses it up, which is assumed to take a second. An H atom that splits off an arriving molecule on a metal is assumed not to return. The layer is one packing in a small periodic cell, on an ideal slab, and a missing molecule repeats in every cell. A real layer has a range of gaps, and boundaries and dirt, and can spread aside to make room. A co-reactant can also change it, as by hydrolysing a silane's remaining ligands. So these numbers don't say whether a real film grows. No barrier in a layer has been checked against a measurement. Forty cases on layers were searched again, from another seed and with twice the effort. In r²SCAN+rVV10, 76 bound states moved by 0.06 eV on average (5% of the binding), and three were lower by 0.2 to 0.9 eV. 126 reactions' tops moved by 0.15 eV (13% of their mean distance from the gas's level): 12 were lower by 0.2 to 1.3 eV, and 14 higher by 0.2 to 1.0. So the fastest rate at 250 °C moved over a hundredfold on 17 of 75 faces. Both searches share their potentials and their rules for sites, and can miss the same path. These are calculated steps on ideal slabs, and no forecast of whether or where a film grows, even where the methods agree. A rule that we built on such steps called 22 of 50 published cases of selective deposition rightly (44%), where always saying “no selectivity” gets 25."], "members": [{"member": "SiMe₃(NMe₂) [(dimethylamino)trimethylsilane]", "note": "HfCl₄ → HfCl₃* + Cl*.", "r²SCAN+rVV10": -2.16, "rev-vdW-DF2": -1.78, "optB88-vdW": -1.93}, {"member": "aniline", "note": "[C₆H₆N]* + HfCl₄ → Cl* + [C₆H₆N]HfCl₃*, where the inhibitor's group is in square brackets, and the product has changes beyond this equation (with all the products on the surface, 1 more Cl parted from the Hf). Its top is a constrained structure, and no saddle. Somewhere on its path other bonds changed too, or an inhibitor was pushed up.", "r²SCAN+rVV10": -0.7, "rev-vdW-DF2": -0.31, "optB88-vdW": -0.54}]}]}